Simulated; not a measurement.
{"formula": "Y3Rh4Sn4", "space_group": "Immm", "property": "plasma frequency and Fermi velocity", "method": {"name": "r²SCAN", "program": "The DFT code and BoltzTraP2 26.3.1", "known_error": "In our tests on 28 metals, its plasma frequencies missed the measured ones by 13% in the median and were mostly too high, most of all in the magnets Fe and FeSn, at 1.7 and 2.6 times the measured."}, "notes": ["BoltzTraP2 interpolated the bands from 1208 irreducible k-points. The sums over the Fermi surface are at 300 K, without spin–orbit coupling. The plasma frequency is Drude's, unscreened. All electrons are taken to have one mean free path λ, which isn't calculated. Correlations that make electrons heavier are left out."], "values": {"plasma_frequency_eV": 3.21, "rms_fermi_velocity_1e5_m_per_s": 4.08, "resistivity_times_mean_free_path_1e-16_ohm_m2": 20.7, "lowest_plasma_frequency_eV": 1.95, "highest_plasma_frequency_eV": 4.3, "resistivity_times_mean_free_path_along_best_axis_1e-16_ohm_m2": 12.2, "resistivity_times_mean_free_path_along_worst_axis_1e-16_ohm_m2": 52.9}, "structure": {"cell": {"a": 3.832, "b": 4.599, "c": 26.834}, "sites": [["Y", "2a", 0, 0, 0], ["Y", "4j", 0.5, 0, 0.3542], ["Rh", "4i", 0, 0, 0.2571], ["Rh", "4j", 0.5, 0, 0.0962], ["Sn", "4i", 0, 0, 0.4474], ["Sn", "4j", 0.5, 0, 0.1928]], "relaxed_in": "r²SCAN", "starting_structure": "a guess, made by putting other elements into a known structure and scaling its cell"}, "ground_state": {"method": "r²SCAN", "program": "dft", "energy_above_hull_meV_per_atom": 147, "magnetic_order": "none"}, "notes_on_the_results": {"notes": ["The plasma frequency is 4.30 eV along a, 2.93 along b and 1.95 along c, with a root mean square of 3.21. On their own k-mesh, these sums have 0.51 states per eV and atom at the Fermi level.", "The resistivity times λ is 12.2 × 10⁻¹⁶ Ω m² along a, 22.7 along b and 52.9 along c, with a harmonic mean of 20.7."]}, "run_times": {"this_property": ["r²SCAN single point with band energies, 7 runs (11 atoms, 200 k-points): from 13 s (bands at 70 k-points) to 52 s (bands at 1,208 k-points) on 16 vCPUs, summing to 2.9 min.", "BoltzTraP2, band interpolation and Boltzmann transport, 4 runs (11 atoms, 9 bands): from 4 s (70 irreducible k-points) to 9 s (1,208 irreducible k-points) on 4 vCPUs (AMD EPYC), summing to 22 s.", "Together these used 48 vCPU-minutes."]}}